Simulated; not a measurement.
{"capacitor": "A film of wurtzite GaN (0001), 8 cation planes thick, at the polar bulk's lattice, between N-ended TiN(111) electrodes", "model": "It's a periodic stack at 0 K, which starts as one domain with abrupt, coherent interfaces, though the search may move their outermost anions. One slab of the electrode joins the film's top to the next image's bottom, which shorts the capacitor. The cell's area is 8.8 Å², each plane has 1 of the film's cations, and the electrodes are strained onto it. Unless a change is named, the film starts stoichiometric, in whole bilayers. Polarisation is counted from the flat, layered form's, so it points to the metal-polar face.", "method": "Plane-wave PAW DFT in VASP 6.6.1 at 520 eV, with 16 irreducible k-points, Gaussian smearing of 0.15 eV and no spin. For each face the learned potential PET-MAD proposed structures, from a basin-hopping search of the registry and the outermost atoms' places, at one orientation of the electrode. Where it found several low ones, they were ranked by three DFT steps each, in a film of 6 cation planes whose middle was held as in the bulk. The whole stack's atoms and its third cell vector were then relaxed in r²SCAN+rVV10, with PET-MAD proposing the steps. Every other method is a single point on that structure. A barrier is the distance from the Fermi level to the film's band edge, extrapolated to its outermost cations along the straight line of the electrostatic potential at its middle's atoms, whose slope is the field. In a polar (001) fluorite that line is fitted with a tail from each face, which falls to 31% a plane, so its field is the one that the middle would have without the faces' distortions. r²SCAN+rVV10's edges are those of a crystal that repeats the film's middle, on a Γ-centred mesh and without spin–orbit coupling. Each other method's edges are those, moved by its difference from r²SCAN+rVV10 in the bulk. r²SCAN+rVV10, PBEsol, LDA and RPBE, whose gaps are too small, are each self-consistent in the whole stack. The values with HSE06's edges keep r²SCAN+rVV10's potential and Fermi level in the stack. Here HSE06 is also self-consistent in the whole stack, electrode included, on a coarser mesh of 5 irreducible k-points. Its difference from r²SCAN+rVV10 on that mesh is added to r²SCAN+rVV10's values on the usual one. A hybrid isn't reliable in metals, so neither HSE06 value is a reference for the other. As a second code, Quantum ESPRESSO 7.5 repeats PBEsol on the same structure and k-points, with PseudoDojo's norm-conserving pseudopotentials at 84 Ry.", "known_errors": "These ideal interfaces miss our marks against measured ones, which are rough, oxidised and full of defects. Our 52 barriers with HSE06's edges are a mean of 0.6 eV (28%) off, counting three that we couldn't calculate as wholly wrong, and their changes between electrodes 0.47 eV (94%), with 71% of signs right. In GaN the Fermi level always came out too near the valence band, by up to 1.2 eV. In our own tests, HSE06 in the whole stack differed from its edges alone by a mean of 0.15 eV, and by up to 0.7 (25%). An electrode twice as thick moved two stacks' barriers by up to 0.07 eV (3%), and Quantum ESPRESSO matched VASP's PBEsol barriers to a mean of 0.01 eV (under 1%). Faces of nearly the same energy can have very different barriers, and the search can miss a lower one. Between HfO₂, Hf₀.₅Zr₀.₅O₂ and ZrO₂ on one electrode, beyond the usual shift between those films, 30% of the barriers differed by over 0.25 eV (14% of their mean), and the worst by 2.5 eV, which can reverse the change on switching. So such a difference may come from the face that was found, and not from the film or electrode.", "numerical_checks": "The relaxation took 6 DFT points, and left a largest force of 0.015 eV/Å. A single point with spin ended with no moment over 0.05 µB. A finer k-mesh moves PBEsol's barriers by up to 0.143 eV (7.5% of its gap), and the voltage across the film from -0.113 to 0.001 V (by 100%).", "doubts": ["The electrode is strained by up to 6.6%.", "Some of these results are doubtful; see the notes after them."], "the_film's_bulk": {"lattice": "stress-free", "atoms_in_its_cell": 4, "that_cell's_r²SCAN+rVV10_edges_A": [3.181, 3.181, 5.181], "angles_deg": [90.0, 90.0, 120.0], "gaps_eV": {"r²SCAN+rVV10": 2.32, "PBEsol": 1.91, "LDA": 1.96, "RPBE": 2.01, "TASK": 3.0, "HSE06": 3.25}, "the_polar_phase's_r²SCAN+rVV10_polarisation_across_the_film_uC_per_cm2": 133.9, "its_PBEsol_optical_permittivity": 5.9}, "the_electrodes": {"crystal": "rock-salt TiN", "face": "N-ended TiN(111)", "r²SCAN+rVV10_bulk_a_b_c_A": [4.222, 4.222, 4.222], "principal_strains_to_fit_the_film_percent": [6.6, 6.6], "atomic_planes": 11, "atoms_in_its_first_plane": {"N": 1}}, "outcome_polarised_upwards": "It stays polar, with 100% of the bulk's polarisation across its middle.", "barriers_at_the_bottom_and_top_eV": {"HSE06's edges on r²SCAN+rVV10's line-up": {"for_electrons": [1.46, 1.35], "for_holes": [1.82, 1.92]}, "r²SCAN+rVV10": {"for_electrons": [1.08, 0.98], "for_holes": [1.25, 1.36]}, "PBEsol": {"for_electrons": [0.92, 0.81], "for_holes": [1.01, 1.12]}, "LDA": {"for_electrons": [1.0, 0.89], "for_holes": [0.98, 1.1]}, "RPBE": {"for_electrons": [0.95, 0.85], "for_holes": [1.09, 1.19]}, "HSE06 in the whole stack": {"for_electrons": [1.35, 1.3], "for_holes": [1.92, 1.97]}, "PBEsol in Quantum ESPRESSO": {"for_electrons": [0.91, 0.81], "for_holes": [1.04, 1.15]}}, "upward_field_in_the_film_MV_per_cm": {"r²SCAN+rVV10": -0.6, "PBEsol": -0.6, "LDA": -0.6, "RPBE": -0.5, "HSE06 in the whole stack": -0.3, "PBEsol in Quantum ESPRESSO": -0.6}, "barriers_on_the_coarser_mesh_eV": {"r²SCAN+rVV10": {"for_electrons": [0.39, 0.84], "for_holes": [1.95, 1.5]}, "HSE06": {"for_electrons": [0.65, 1.16], "for_holes": [2.62, 2.11]}}, "notes_on_the_results": {"doubts": ["In this stack, the bottom electrode's planes 1 and 2, counted from the film, slid over the next by up to 1.8 Å, out of its crystal's stacking.", "In this stack, a finer k-mesh moves PBEsol's barriers by up to 0.143 eV (7.5% of its gap), and the voltage across the film from -0.113 to 0.001 V (by 100%).", "The coarser k-mesh moves r²SCAN+rVV10's barriers by up to 0.70 eV (30% of its gap), so HSE06's difference from it there may not carry over to the usual one."]}, "run_times": ["search for an interface's structure with the learned potential PET-MAD, 2 runs (19 atoms): 127 to 193 s each on 32 vCPUs (AMD EPYC).", "first relaxation of a capacitor with the learned potential PET-MAD, 3 runs (23 to 27 atoms): 10 to 15 s each on 8 vCPUs (AMD EPYC).", "PBEsol single points of a capacitor, and of a crystal that repeats its film's middle, in Quantum ESPRESSO (27 atoms): 241 s on 32 vCPUs (AMD EPYC)."]}